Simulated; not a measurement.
{"formula": "Sc3RhZn3Ge2", "space_group": "P-62m", "property": "plasma frequency and Fermi velocity", "method": {"name": "r²SCAN", "program": "The DFT code and BoltzTraP2 26.3.1", "known_error": "In our tests on 28 metals, its plasma frequencies missed the measured ones by 13% in the median and were mostly too high, most of all in the magnets Fe and FeSn, at 1.7 and 2.6 times the measured."}, "notes": ["BoltzTraP2 interpolated the bands from 126 irreducible k-points. The sums over the Fermi surface are at 300 K, without spin–orbit coupling. The plasma frequency is Drude's, unscreened. All electrons are taken to have one mean free path λ, which isn't calculated. Correlations that make electrons heavier are left out."], "structure": {"cell": {"a": 6.639, "c": 4.027}, "sites": [["Sc", "3f", 0.4094, 0, 0], ["Rh", "1a", 0, 0, 0], ["Zn", "3g", 0.7586, 0, 0.5], ["Ge", "2d", "1/3", "2/3", 0.5]], "relaxed_in": "r²SCAN", "starting_structure": "a guess, made by putting other elements into another crystal's structure, and relaxing or resizing it with learned potentials"}, "values": {"plasma_frequency_eV": 3.16, "rms_fermi_velocity_1e5_m_per_s": 3.65, "resistivity_times_mean_free_path_1e-16_ohm_m2": 19.8, "lowest_plasma_frequency_eV": 3.07, "highest_plasma_frequency_eV": 3.33, "resistivity_times_mean_free_path_along_best_axis_1e-16_ohm_m2": 18.4, "resistivity_times_mean_free_path_along_worst_axis_1e-16_ohm_m2": 20.6}, "ground_state": {"method": "r²SCAN", "program": "dft", "energy_above_hull_meV_per_atom": 1, "magnetic_order": "none"}, "notes_on_the_results": {"notes": ["The plasma frequency is 3.07 eV in the ab plane and 3.33 along c, with a root mean square of 3.16. On their own k-mesh, these sums have 0.49 states per eV and atom at the Fermi level.", "The resistivity times λ is 20.6 × 10⁻¹⁶ Ω m² in the ab plane and 18.4 along c, with a harmonic mean of 19.8."]}, "run_times": {"this_property": ["r²SCAN single point with band energies, 2 runs (9 atoms, 360 k-points): 22 s (bands at 56 k-points) and 32 s (bands at 126 k-points) on 4 vCPUs (AMD EPYC).", "r²SCAN single point with band energies (9 atoms, 360 k-points, bands at 320 k-points): 23 s on 16 vCPUs (AMD EPYC).", "BoltzTraP2, band interpolation and Boltzmann transport, 2 runs (9 atoms, 5 bands): 4 s (126 irreducible k-points) and 5 s (56 irreducible k-points) on 4 vCPUs (AMD EPYC).", "Together these used 10 vCPU-minutes."]}}